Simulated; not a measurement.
{"series": "Diffusion of Cl along the Σ17 (530)[001] symmetric tilt boundary of metals", "what_changes": "the host", "about": "These values are gathered from the members' own records, and the series may have further members that aren't given here. A pair of members is compared in the methods that have both. The methods disagree on it if two put it in opposite orders, each by more than any stated margin, and it's otherwise too close to tell if one is within that margin. Signs are counted likewise. A percentage is null where the mean size is within the margin. Agreement between methods doesn't show that they're right.", "quantities": [{"quantity": "activation energy in the easiest direction, in eV", "methods_and_checks": ["r²SCAN forms and saddles in the DFT code, from a learned potential's search, with the other methods as single points on those structures, scaled to their own lattices. They're at 0 K, with one defect in a small periodic cell. Each activation energy counts from the lowest state in its own cell, so a boundary that binds the mover can have a higher one than the crystal and still carry more. H, B, C, N and O were made to travel only as interstitials. This sort missed its lab check, of activation energies in metals. Differences between guests in one metal were off by 0.41 eV, or 148% of their measured size. Differences between metals' self-diffusion were off by 0.50 eV, or 54% of their measured size. Most guests' measurements are of the triple product, which includes segregation, and were compared with the route's top over the guest in the perfect crystal. The median of three of our higher-energy boundaries stood for a polycrystal. Each was taken in its easiest direction, though a real polycrystal needs the harder ones too."], "members": [{"member": "Mo (bcc)", "r²SCAN": 1.55, "PBEsol": 1.49, "RPBE": 1.47}, {"member": "W (bcc)", "note": "For Cl as an interstitial, or on a site beside an interstitial W atom, at the boundary: its highest hop along [001] moves 6 atoms at once, by 9.2 Å in all, in a cell only 9.5 Å wide, so its barrier may depend on that width.", "r²SCAN": 1.89, "PBEsol": 1.78, "RPBE": 1.78}], "agreement": {"margin": 0.05, "all methods": {"on_each_member's_sign": {"agree": 2, "disagree": 0}, "on_each_pair's_order": {"agree": 1, "disagree": 0}}, "PBEsol against r²SCAN": {"on_each_member's_sign": {"agree": 2, "disagree": 0}, "on_each_pair's_order": {"agree": 1, "disagree": 0}, "mean_difference": -0.085, "mean_absolute_difference_as_percent_of_the_mean_size": 4.9, "mean_absolute_difference_in_changes_between_members_as_percent_of_their_mean_size": 14.7}, "RPBE against r²SCAN": {"on_each_member's_sign": {"agree": 2, "disagree": 0}, "on_each_pair's_order": {"agree": 1, "disagree": 0}, "mean_difference": -0.095, "mean_absolute_difference_as_percent_of_the_mean_size": 5.5, "mean_absolute_difference_in_changes_between_members_as_percent_of_their_mean_size": 8.8}}}, {"quantity": "segregation energy of the lowest state, in eV (negative where it's bound)", "methods_and_checks": ["r²SCAN forms and saddles in the DFT code, from a learned potential's search, with the other methods as single points on those structures, scaled to their own lattices. They're at 0 K, with one defect in a small periodic cell. Each activation energy counts from the lowest state in its own cell, so a boundary that binds the mover can have a higher one than the crystal and still carry more. H, B, C, N and O were made to travel only as interstitials. This sort missed its lab check, of activation energies in metals. Differences between guests in one metal were off by 0.41 eV, or 148% of their measured size. Differences between metals' self-diffusion were off by 0.50 eV, or 54% of their measured size. Most guests' measurements are of the triple product, which includes segregation, and were compared with the route's top over the guest in the perfect crystal. The median of three of our higher-energy boundaries stood for a polycrystal. Each was taken in its easiest direction, though a real polycrystal needs the harder ones too."], "members": [{"member": "Mo (bcc)", "r²SCAN": -2.04, "PBEsol": -1.7, "RPBE": -1.76}, {"member": "W (bcc)", "note": "For Cl as an interstitial, or on a site beside an interstitial W atom, at the boundary: its highest hop along [001] moves 6 atoms at once, by 9.2 Å in all, in a cell only 9.5 Å wide, so its barrier may depend on that width.", "r²SCAN": -2.8, "PBEsol": -2.34, "RPBE": -2.41}], "agreement": {"margin": 0.05, "all methods": {"on_each_member's_sign": {"agree": 2, "disagree": 0}, "on_each_pair's_order": {"agree": 1, "disagree": 0}}, "PBEsol against r²SCAN": {"on_each_member's_sign": {"agree": 2, "disagree": 0}, "on_each_pair's_order": {"agree": 1, "disagree": 0}, "mean_difference": 0.4, "mean_absolute_difference_as_percent_of_the_mean_size": 16.5, "mean_absolute_difference_in_changes_between_members_as_percent_of_their_mean_size": 15.8}, "RPBE against r²SCAN": {"on_each_member's_sign": {"agree": 2, "disagree": 0}, "on_each_pair's_order": {"agree": 1, "disagree": 0}, "mean_difference": 0.335, "mean_absolute_difference_as_percent_of_the_mean_size": 13.8, "mean_absolute_difference_in_changes_between_members_as_percent_of_their_mean_size": 14.5}}}, {"quantity": "activation energy in the easiest direction less the perfect crystal's, in eV", "methods_and_checks": ["r²SCAN forms and saddles in the DFT code, from a learned potential's search, with the other methods as single points on those structures, scaled to their own lattices. They're at 0 K, with one defect in a small periodic cell. Each activation energy counts from the lowest state in its own cell, so a boundary that binds the mover can have a higher one than the crystal and still carry more. H, B, C, N and O were made to travel only as interstitials. This sort missed its lab check, of activation energies in metals. Differences between guests in one metal were off by 0.41 eV, or 148% of their measured size. Differences between metals' self-diffusion were off by 0.50 eV, or 54% of their measured size. Most guests' measurements are of the triple product, which includes segregation, and were compared with the route's top over the guest in the perfect crystal. The median of three of our higher-energy boundaries stood for a polycrystal. Each was taken in its easiest direction, though a real polycrystal needs the harder ones too."], "members": [{"member": "Mo (bcc)", "r²SCAN": -1.52, "PBEsol": -1.67, "RPBE": -1.52}, {"member": "W (bcc)", "note": "For Cl as an interstitial, or on a site beside an interstitial W atom, at the boundary: its highest hop along [001] moves 6 atoms at once, by 9.2 Å in all, in a cell only 9.5 Å wide, so its barrier may depend on that width.", "r²SCAN": -2.09, "PBEsol": -2.24, "RPBE": -2.1}], "agreement": {"margin": 0.05, "all methods": {"on_each_member's_sign": {"agree": 2, "disagree": 0}, "on_each_pair's_order": {"agree": 1, "disagree": 0}}, "PBEsol against r²SCAN": {"on_each_member's_sign": {"agree": 2, "disagree": 0}, "on_each_pair's_order": {"agree": 1, "disagree": 0}, "mean_difference": -0.15, "mean_absolute_difference_as_percent_of_the_mean_size": 8.3, "mean_absolute_difference_in_changes_between_members_as_percent_of_their_mean_size": 0.0}, "RPBE against r²SCAN": {"on_each_member's_sign": {"agree": 2, "disagree": 0}, "on_each_pair's_order": {"agree": 1, "disagree": 0}, "mean_difference": -0.005, "mean_absolute_difference_as_percent_of_the_mean_size": 0.3, "mean_absolute_difference_in_changes_between_members_as_percent_of_their_mean_size": 1.8}}}, {"quantity": "activation energy of that mover's dilute flux in the easiest direction less the perfect crystal's, in eV (with the segregation energy counted)", "methods_and_checks": ["r²SCAN forms and saddles in the DFT code, from a learned potential's search, with the other methods as single points on those structures, scaled to their own lattices. They're at 0 K, with one defect in a small periodic cell. Each activation energy counts from the lowest state in its own cell, so a boundary that binds the mover can have a higher one than the crystal and still carry more. H, B, C, N and O were made to travel only as interstitials. This sort missed its lab check, of activation energies in metals. Differences between guests in one metal were off by 0.41 eV, or 148% of their measured size. Differences between metals' self-diffusion were off by 0.50 eV, or 54% of their measured size. Most guests' measurements are of the triple product, which includes segregation, and were compared with the route's top over the guest in the perfect crystal. The median of three of our higher-energy boundaries stood for a polycrystal. Each was taken in its easiest direction, though a real polycrystal needs the harder ones too."], "members": [{"member": "Mo (bcc)", "r²SCAN": -3.56, "PBEsol": -3.37, "RPBE": -3.29}, {"member": "W (bcc)", "note": "For Cl as an interstitial, or on a site beside an interstitial W atom, at the boundary: its highest hop along [001] moves 6 atoms at once, by 9.2 Å in all, in a cell only 9.5 Å wide, so its barrier may depend on that width.", "r²SCAN": -4.89, "PBEsol": -4.59, "RPBE": -4.51}], "agreement": {"margin": 0.05, "all methods": {"on_each_member's_sign": {"agree": 2, "disagree": 0}, "on_each_pair's_order": {"agree": 1, "disagree": 0}}, "PBEsol against r²SCAN": {"on_each_member's_sign": {"agree": 2, "disagree": 0}, "on_each_pair's_order": {"agree": 1, "disagree": 0}, "mean_difference": 0.245, "mean_absolute_difference_as_percent_of_the_mean_size": 5.8, "mean_absolute_difference_in_changes_between_members_as_percent_of_their_mean_size": 8.3}, "RPBE against r²SCAN": {"on_each_member's_sign": {"agree": 2, "disagree": 0}, "on_each_pair's_order": {"agree": 1, "disagree": 0}, "mean_difference": 0.325, "mean_absolute_difference_as_percent_of_the_mean_size": 7.7, "mean_absolute_difference_in_changes_between_members_as_percent_of_their_mean_size": 8.3}}}]}